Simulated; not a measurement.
{"property": "local vibrational modes of a defect", "host": "α-Al₂O₃", "formula": "Al2O3", "defect": "an interstitial N", "symbol": "N_i", "charge": "0", "space_group_of_the_host": "R-3c", "series": ["Local modes of an interstitial atom in α-Al₂O₃", "Local modes of N_i in α-Al₂O₃, by charge", "Local modes of N_i(0) across hosts"], "method": "Every value is calculated by DFT, and not measured, in the plane-wave PAW program VASP 6.6.1, and is in the meta-GGA r²SCAN unless it's under another method's name. The cell has 80 sites, on the lattice of r²SCAN in our DFT code, with one mean-value k-point, a cutoff of 500 eV and the PAW files Al, N_GW_new and O_GW_new. Each run began with a rough one in PBEsol. The form and spin that it starts from were the lowest at this charge in HSE06, in a search of many sites, shapes and spins in our DFT code, in which this charge is stable for some Fermi levels. That leaves out states whose carrier spreads into the host's bands. Such a search misses a lower form in about 4% of cases. r²SCAN relaxed that start, and moved the light atom (N#1) by ±0.02 Å along three axes. The other force constants began as the perfect supercell's in r²SCAN, with guessed springs for new bonds. Those that a local mode needs were then calculated, by further moves along it, until at least 95% of it lay along calculated moves. That analysis is by our own code. To compare methods, the screened hybrid HSE06 and the GGAs PBEsol and RPBE were each set to relax the defect in that cell, and to move it there along the highest of those modes, up to three (only the highest of a degenerate set), allowing for a small change in their shape. All keep that one lattice. Each method's own would change its values. There is no dispersion term, spin–orbit coupling, temperature or zero-point expansion of the lattice.", "lab_check": "For modes of heavier atoms, r²SCAN passed a check against 45 measured lines in semiconductors, with none in an oxide. It found no mode for one. Its harmonic values of the rest were 2.0% off on average and 9% at worst, and its changes between defects in one host were 8% off, with the right sign in 269 of the 270 that were over 3%. HSE06 was about 2% off, and PBEsol and RPBE 3 to 4% too low. Over both H and heavier atoms, 45 isotope shifts were 4.6% off. Most of the measured lines were read in abstracts, reviews and tables, and no mode in a gap of the host's bands was among them.", "known_error": "In 95 defects in oxides, nitrides and other crystals with wide gaps, a cell of about twice this size changed local modes by 0.5% on average and 2.6% at most, but for one that relaxed otherwise. A 2×2×2 k-mesh changed those of about 120 defects by 0.2% on average and 3% at most. Harder PAW files at 950 eV changed 115 defects' modes by 0.5% on average and 7% at most. Moving every atom changed three defects' by at most 0.2%. A mode near a band's edge can count as local in one cell and not in another, and one can be missed if it's weakly localised, above all in a gap, or if it lies mostly on a displaced neighbour. Under 1,000 cm⁻¹ HSE06's values, which come from its forces, are now and then rough. ", "definitions": "A local mode here lies outside the perfect crystal's phonon bands (over 1% above their top, or in a gap and 2.5% clear of them), and has at least 30% of its kinetic energy on the light atoms and their neighbours. The defect's other atoms may have modes of their own, which are given apart, and only where they were calculated and lie over 2% above the bands. The point group is that of the atoms within about 3 Å of the defect, to 0.05 Å. Modes that it makes degenerate are given as one, at their mean, since the cell's shape and its k-points can split them, and can lower the point group too. Wavenumbers are harmonic unless they're called anharmonic, and are for each element's commonest isotope. Whether a mode shows in infrared absorption or Raman scattering isn't calculated. A light atom's force constants and own wavenumbers are with every other atom held, along its three principal axes, and aren't lines of a spectrum. Its quartiles are those of the wavenumbers among which its kinetic energy along that axis is shared once all atoms move. Inside the host's bands these are rough, since they rest mostly on the perfect crystal's force constants, and are no sharp lines. A small v is a vacancy.", "structure_in_r²SCAN": {"shape": "One N lies 0.37 Å from a 4-fold site of O, with 1 O at 1.33 Å and 3 Al at 1.87 to 2.04 Å. Of the host's other atoms, these have drawn apart: O–Al from 1.97 to 2.75 Å.", "point_group": "C1", "atoms_Å": {"N#1": "0.000 0.000 0.000", "O#2": "0.633 -1.083 -0.436", "Al#3": "1.061 1.170 -0.992", "Al#4": "-1.356 -0.353 1.314", "Al#5": "-1.419 -0.282 -1.439"}, "largest_force_left_eV/Å": 0.006}, "electrons_in_r²SCAN": {"net_spin_μB": 1, "moments_in_the_atoms'_spheres_μB": {"N#1": 0.37, "O#2": 0.33}, "least_gap_within_one_spin_at_the_k_point_eV": 1.57, "energies_of_other_net_spins_above_it_unrelaxed_eV": {"3 μB": 6.87}}, "top_of_the_host's_phonon_bands_in_r²SCAN": "877 cm⁻¹, from the force constants of a perfect cell of 190 sites. Those lack the long-range field of the longest longitudinal optical waves, which may lie higher, or in a gap. Without that field a gap among the optical bands can also close, and a mode in it then isn't listed.", "local_modes": [{"r²SCAN_wavenumber_cm⁻¹": 1322, "degeneracy": 1, "lies": "51% above the host's phonon bands", "motion": "It mainly stretches O#2–N#1.", "shares_of_its_kinetic_energy": {"N#1": 0.5, "O#2": 0.49}, "moves_for_a_longest_of_1": {"N#1": "-0.52 0.80 0.30", "O#2": "0.46 -0.79 -0.12"}, "changes_of_bonds_with_those_moves": {"N#1–O#2": 1.9, "N#1–Al#4": -0.45}, "direction_of_N#1's_move": "73° from the c axis", "isotopes_in_r²SCAN": [{"change": "¹⁵N in place of ¹⁴N at N#1", "wavenumber_cm⁻¹": 1300, "shift_cm⁻¹": -22.1}, {"change": "¹⁸O in place of ¹⁶O at O#2", "wavenumber_cm⁻¹": 1286, "shift_cm⁻¹": -36.3}], "by_method_cm⁻¹": {"r²SCAN": 1322, "HSE06": 1417, "PBEsol": 1284, "RPBE": 1264}, "methods'_range_as_%_of_their_mean": 11.6}], "modes_above_the_bands_on_the_defect's_other_atoms": [{"r²SCAN_wavenumber_cm⁻¹": 917, "atom_with_the_largest_share": "Al (38%), 2.5 Å from the nearest light atom, with O at 1.72 Å, O at 1.78 Å, O at 1.88 Å, O at 1.89 Å, O at 1.97 Å and O at 1.98 Å"}], "light_atoms_in_r²SCAN": [{"atom": "N#1", "neighbours_Å": {"O#2": 1.328, "Al#3": 1.865, "Al#4": 1.921, "Al#5": 2.041}, "principal_axes": [{"axis": "0.55 -0.79 -0.27", "force_constant_eV/Å²": 50.1, "own_wavenumber_cm⁻¹": 987, "quartiles_cm⁻¹": [310, 920, 1320]}, {"axis": "-0.49 -0.56 0.67", "force_constant_eV/Å²": 28.3, "own_wavenumber_cm⁻¹": 742, "quartiles_cm⁻¹": [630, 800, 860]}, {"axis": "0.68 0.24 0.69", "force_constant_eV/Å²": 9.87, "own_wavenumber_cm⁻¹": 438, "quartiles_cm⁻¹": [250, 410, 510]}]}], "bonds_by_method_Å": {"N#1–O#2": {"r²SCAN": 1.328, "HSE06": 1.308, "PBEsol": 1.334, "RPBE": 1.344}}, "host_crystal": {"primitive_cell_Å": ["-4.7596 0.0000 0.0000", "2.3798 -4.1219 0.0000", "-2.3798 1.3740 4.3321"], "supercell_matrices": {"80 sites": [[-2, -2, 0], [-2, 0, 0], [0, 0, -2]]}}, "run_times": ["r²SCAN relaxation, force constants and local modes, in VASP, in the small cell (81 atoms): 1,580 s on 16 vCPUs (AMD EPYC).", "HSE06 relaxation and displacements, in VASP, in the small cell (81 atoms): 1,574 s on 32 vCPUs (AMD EPYC).", "PBEsol relaxation and displacements, in VASP, in the small cell (81 atoms): 265 s on 16 vCPUs (AMD EPYC).", "RPBE relaxation and displacements, in VASP, in the small cell (81 atoms): 479 s on 16 vCPUs (AMD EPYC).", "r²SCAN single point at another spin, in VASP, in the small cell (81 atoms): 89 s on 16 vCPUs (AMD EPYC)."]}